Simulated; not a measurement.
{"formula": "La2(CN2)3", "space_group": "R-3c", "property": "effective masses", "method": {"name": "r²SCAN without spin–orbit coupling or phonons, as the bare bands' conductivity masses, averaged over each edge's carriers at 300 K", "program": "The DFT code and BoltzTraP2 26.3.1", "known_error": "We have no test on bands as narrow as its holes', whose masses depend strongly on the functional, and whose real carriers often hop as small polarons, while in our tests the electrons' masses of 12 semiconductors were 8% off HSE06's."}, "notes": ["A carrier's mass is the harmonic mean over directions.", "The distance to the next band is the least at one k-point, among the states within 0.1 eV of the edge.", "Coordinates of k are in the reciprocal axes of the conventional cell.", "The remaining notes are on the crystal's structure and ground state.", "The gap in r²SCAN is typically 20 to 30% too narrow, by our tests."], "caution": "Some of these results are doubtful; see the notes after them.", "structure": {"cell": {"a": 6.986, "c": 30.289}, "sites": [["La", "12c", 0, 0, 0.1603], ["C", "18e", 0.2794, 0, 0.25], ["N", "36f", 0.017, 0.4273, 0.9541]], "relaxed_in": "r²SCAN", "starting_structure": "a guess, made by putting other elements into another crystal's structure, and relaxing or resizing it with learned potentials"}, "values": {"electron_mass_mₑ": 1.6, "electron_masses_by_direction_mₑ": {"in the ab plane": 1.8, "along c": 1.3}, "electron_density_of_states_mass_mₑ": 1.7, "effective_density_of_conduction_states_at_300_K_per_cm3": 5.4e+19, "conduction_bottom_at": "Γ", "distance_to_the_next_conduction_band_eV": 0.03, "hole_mass_mₑ": 3.3, "hole_masses_by_direction_mₑ": {"in the ab plane": 8.2, "along c": 1.5}, "hole_density_of_states_mass_mₑ": 14, "effective_density_of_valence_states_at_300_K_per_cm3": 1.3e+21, "valence_top_at": "zone-boundary point k = (0, 0, 1.5)", "distance_to_the_next_valence_band_eV": 0.0}, "ground_state": {"method": "r²SCAN", "program": "dft", "energy_above_hull_meV_per_atom": 47, "magnetic_order": "none"}, "notes_on_the_results": {"notes": ["Two bands meet at the valence top, to within 5 meV.", "HSE06 puts the valence top near k = (0, 0.44, 1.42), so the holes' masses may differ from these.", "The remaining notes are on the crystal's structure and ground state.", "The crystal lies 47 meV per atom above another structure of this formula, one built by analogy with a form of Ce₂C₃N₆, in space group C2/m."]}, "run_times": {"this_property": ["r²SCAN single point with band energies, 6 runs (22 atoms, 25 k-points): from 8 s (bands at 28 k-points) to 31 s (bands at 320 k-points) on 16 vCPUs (AMD EPYC), summing to 2.5 min.", "r²SCAN single point with band energies (22 atoms, 25 k-points, bands at 1 k-point): 8 s on 4 vCPUs (AMD EPYC).", "BoltzTraP2, band interpolation and Boltzmann transport (22 atoms, 16 bands, 567 irreducible k-points): 21 s on 4 vCPUs (AMD EPYC).", "Together these used 42 vCPU-minutes."]}}